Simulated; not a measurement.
{"title": "Ordered monolayers of R–PO(OH)₂ (R = ethyl) on bare Ta(110)", "method": "Plane-wave PAW DFT in VASP 6.6.1, at 0 K with no vibrations. rev-vdW-DF2 relaxed the structures, and r²SCAN+rVV10, optB88-vdW and BEEF-vdW are single points on those. The three vdW-DFs use VASP's recommended PAW datasets at 500 eV, and r²SCAN+rVV10 harder ones at 600 eV. The single points have real-space projectors, a dipole correction and on a metal a finer mesh of k-points than the relaxations. Smearing is Gaussian, of 0.15 eV on a metal and otherwise 0.03, and energies are extrapolated to none. At each density, rigid molecules with extended chains were packed from random starts, the learned potential PET-MAD-S with D3 relaxed and varied the best of those, and DFT relaxed the lowest few. The free molecule is the lowest of up to four conformers, with its chain extended. A second search on the potential began from the lowest arrangements of the heads and their protons that it had found with ethyl tails. Where a layer seemed to lie too high it had a further start, which was built from a like layer with another tail or on a like face, or came from a longer search on the potential.", "known_errors": "This kind of calculation missed our marks against measured monolayers, each of which was compared at its measured density, or else at the one with the lowest energy per molecule. For 33 layers the change of work function was off by 0.5 to 0.6 eV (69 to 87%, by the functional), mostly too negative, which is about as poor as guessing one value. Only 8 of those were measured from a clean face, and there rev-vdW-DF2 was off by 0.4 eV (56%). The tilts of 22 were off by 23° (109%), mostly too large. The thicknesses of 13 were off by 18%, and the densities of 18 by 19%, both mostly too small. The energies are unchecked. A second, harder search of 55 random layers found a packing over 0.1 eV lower for 3 of them, by up to 0.3 eV (16%). It moved their changes of work function, which depend strongly on the packing, by about 0.14 eV (12%) on average, and by up to 1.6 eV. Finer k-points moved 16 layers' energies by at most 0.02 eV (0.3% on average). The layer is a perfect crystal with at most three molecules in its cell, on a flat face. So small a cell can space the heads unevenly, which overstates a layer's crowding. A real layer has disordered chains, domains and pinholes, and may rebuild the face, as thiolates do on Cu, Ag and Au by binding adatoms. The search started from the stated form of the head, with acidic protons free to move, so another form may be lower. No barrier to forming the layer, or to its falling apart, was calculated. The energies leave out the entropy that a gas loses on binding, and any solvent, so they don't by themselves say which density forms. ", "face": {"name": "bare Ta(110)", "made": "The slab was cut from the bulk crystal, with 4 atomic layers. The lowest 2 are held at the bulk's places. It keeps the lattice constants of r²SCAN+rVV10, and was relaxed again in each layer's own cell."}, "molecule": {"formula": "C₂H₇O₃P", "smiles": "OP(=O)(O)CC", "R": "ethyl"}, "equation": "R–PO(OH)₂ → RPO₃H* + ½ H₂", "notation": "* marks what is on the face, and a negative energy is downhill from the clean face and the gas. A tilt is from the face's normal, and the thickness runs from the clean face's highest atom to each molecule's highest, both other than H, and is averaged over the cell's molecules. The change of work function is that of the vacuum level over the face, against that under the slab.", "layers": [{"molecules_per_nm²": 5.21, "area_per_molecule_Å²": 19.2, "molecules_in_the_cell": 2, "k_points": "5×9", "energy_of_the_equation_per_molecule_eV": {"rev-vdW-DF2": -3.02, "r²SCAN+rVV10": -3.29, "optB88-vdW": -3.2, "BEEF-vdW": -2.44}, "energy_per_area_in_rev-vdW-DF2_eV_per_nm²": -15.7, "change_of_work_function_eV": {"rev-vdW-DF2": -2.82, "r²SCAN+rVV10": -3.04, "optB88-vdW": -2.8, "BEEF-vdW": -2.75}, "work_function_of_the_clean_slab_eV": {"rev-vdW-DF2": 5.02, "r²SCAN+rVV10": 5.0, "optB88-vdW": 4.99, "BEEF-vdW": 5.0}, "thickness_Å": 5.5, "each_molecule's_bonds_to_the_face_Å": ["O–Ta 2.20, O–Ta 2.21", "O–Ta 2.23, O–Ta 2.27, O–Ta 2.34, O–Ta 2.35"], "packings_relaxed_with_the_potential": 236, "DFT's_other_packings_above_it_eV_per_molecule": [0.13, 0.16, 0.16]}, {"molecules_per_nm²": 4.35, "area_per_molecule_Å²": 23.0, "molecules_in_the_cell": 1, "k_points": "8×10", "energy_of_the_equation_per_molecule_eV": {"rev-vdW-DF2": -3.14, "r²SCAN+rVV10": -3.38, "optB88-vdW": -3.37, "BEEF-vdW": -2.79}, "energy_per_area_in_rev-vdW-DF2_eV_per_nm²": -13.7, "change_of_work_function_eV": {"rev-vdW-DF2": -2.57, "r²SCAN+rVV10": -2.77, "optB88-vdW": -2.53, "BEEF-vdW": -2.48}, "work_function_of_the_clean_slab_eV": {"rev-vdW-DF2": 5.01, "r²SCAN+rVV10": 5.01, "optB88-vdW": 4.99, "BEEF-vdW": 5.01}, "thickness_Å": 5.5, "each_molecule's_bonds_to_the_face_Å": ["O–Ta 2.10, O–Ta 2.16"], "packings_relaxed_with_the_potential": 229, "DFT's_other_packings_above_it_eV_per_molecule": [0.03, 0.13]}, {"molecules_per_nm²": 3.72, "area_per_molecule_Å²": 26.8, "molecules_in_the_cell": 2, "k_points": "4×9", "energy_of_the_equation_per_molecule_eV": {"rev-vdW-DF2": -3.12, "r²SCAN+rVV10": -3.41, "optB88-vdW": -3.28, "BEEF-vdW": -2.64}, "energy_per_area_in_rev-vdW-DF2_eV_per_nm²": -11.6, "change_of_work_function_eV": {"rev-vdW-DF2": -2.87, "r²SCAN+rVV10": -3.07, "optB88-vdW": -2.85, "BEEF-vdW": -2.77}, "work_function_of_the_clean_slab_eV": {"rev-vdW-DF2": 5.0, "r²SCAN+rVV10": 5.0, "optB88-vdW": 4.99, "BEEF-vdW": 5.0}, "thickness_Å": 5.0, "each_molecule's_bonds_to_the_face_Å": ["O–Ta 2.27, O–Ta 2.27, O–Ta 2.31, O–Ta 2.32", "O–Ta 2.20, O–Ta 2.26, O–Ta 2.52"], "packings_relaxed_with_the_potential": 234, "DFT's_other_packings_above_it_eV_per_molecule": [0.06, 0.1, 0.1, 0.18]}], "between_the_densities": {"molecules_per_nm²_with_the_lowest_energy_per_molecule": {"rev-vdW-DF2": 4.35, "r²SCAN+rVV10": 3.72, "optB88-vdW": 4.35, "BEEF-vdW": 4.35}, "one_density_is_within_0.05_eV_of_the_lowest_in_every_method": true, "energy_of_each_added_molecule_eV": {"from 3.72 to 4.35 per nm²": {"rev-vdW-DF2": -3.3, "r²SCAN+rVV10": -3.2, "optB88-vdW": -3.9, "BEEF-vdW": -3.7}, "from 4.35 to 5.21 per nm²": {"rev-vdW-DF2": -2.4, "r²SCAN+rVV10": -2.9, "optB88-vdW": -2.4, "BEEF-vdW": -0.7}}, "note": "An added molecule's energy is a small difference between two layers, which magnifies their errors several times."}, "structure_of_one_layer": {"molecules_per_nm²": 4.35, "cell_Å": [[4.754, 2.689, 0.0], [-3.803, 2.689, 0.0], [0.0, 0.0, 30.0]], "atoms_Å": ["Ta 0.95 1.34 1.00 held", "Ta 1.90 2.69 3.33 held", "Ta -1.89 1.37 5.65", "Ta -0.95 2.70 8.12", "Ta 0.00 4.03 1.00 held", "Ta 0.00 0.00 3.33 held", "Ta 0.94 1.32 5.65", "Ta 1.90 2.69 7.73", "Ta -1.90 1.34 1.00 held", "Ta -0.95 2.69 3.33 held", "Ta -0.00 4.04 5.66", "Ta -0.02 -0.02 8.10", "O -3.70 2.54 10.26", "P -2.36 2.36 11.01", "O -1.12 2.82 10.21", "O -2.16 0.84 11.43", "C -2.48 3.30 12.53", "C -1.20 3.30 13.37", "H -1.37 0.40 10.97", "H -3.34 2.91 13.09", "H -2.73 4.33 12.20", "H -0.98 2.30 13.76", "H -1.30 3.99 14.22", "H -0.34 3.63 12.76"]}, "run_times": ["rev-vdW-DF2 relaxation of a molecule in VASP, with the learned potential PET-MAD-S choosing the steps, 4 runs (13 atoms): 267 to 463 s each on 32 vCPUs (AMD EPYC, Intel Xeon).", "single points of a molecule in VASP, in rev-vdW-DF2, optB88-vdW, BEEF-vdW (13 atoms): 203 s on 32 vCPUs (Intel Xeon).", "single points of a molecule in VASP, in r²SCAN+rVV10 (13 atoms): 279 s on 32 vCPUs (AMD EPYC).", "rev-vdW-DF2 relaxation of a molecule in VASP, with the learned potential PET-MAD-S choosing the steps (2 atoms): 160 s on 8 vCPUs (AMD EPYC).", "single points of a molecule in VASP, in rev-vdW-DF2, optB88-vdW, BEEF-vdW (2 atoms): 206 s on 8 vCPUs (AMD EPYC).", "single points of a molecule in VASP, in r²SCAN+rVV10 (2 atoms): 183 s on 8 vCPUs (AMD EPYC).", "search over packings with the learned potential PET-MAD-S and D3, 10 runs (44 to 52 atoms): 200 to 469 s each on 32 vCPUs (AMD EPYC, Intel Xeon).", "rev-vdW-DF2 relaxation in VASP, with the learned potential PET-MAD-S choosing the steps, 15 runs (12 to 44 atoms): 497 to 3,233 s each on 16 vCPUs (AMD EPYC, Intel Xeon).", "single points in VASP, in rev-vdW-DF2, optB88-vdW, BEEF-vdW, 8 runs (12 to 44 atoms): 1,066 to 2,716 s each on 16 vCPUs (AMD EPYC, Intel Xeon).", "single points in VASP, in r²SCAN+rVV10, 6 runs (12 to 52 atoms): 1,686 to 3,961 s each on 32 vCPUs (AMD EPYC, Intel Xeon).", "single points in VASP, in rev-vdW-DF2, with spin, 2 runs (24 to 44 atoms): 715 to 1,552 s each on 16 vCPUs (AMD EPYC).", "search over packings with the learned potential PET-MAD-S and D3, 5 runs (24 atoms): 95 to 165 s each on 16 vCPUs (AMD EPYC, Intel Xeon).", "rev-vdW-DF2 relaxation in VASP, with the learned potential PET-MAD-S choosing the steps, 5 runs (52 atoms): 1,060 to 2,385 s each on 32 vCPUs (AMD EPYC, Intel Xeon).", "single points in VASP, in rev-vdW-DF2, optB88-vdW, BEEF-vdW, 2 runs (52 atoms): 2,404 to 2,710 s each on 32 vCPUs (AMD EPYC).", "single points in VASP, in rev-vdW-DF2, with spin (52 atoms): 1,264 s on 32 vCPUs (Intel Xeon)."]}